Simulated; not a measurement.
{"property": "local vibrational modes of a defect", "host": "monoclinic HfO₂", "formula": "HfO2", "defect": "C on a site of O paired with an interstitial H", "symbol": "C_O–H_i", "charge": "+3", "space_group_of_the_host": "P2_1/c", "series": ["Local modes of an interstitial H paired with another defect, in monoclinic HfO₂", "Local modes of C_O–H_i in monoclinic HfO₂, by charge", "Local modes of C_O–H_i(+3) across hosts"], "method": "Every value is calculated by DFT, and not measured, in the plane-wave PAW program VASP 6.6.1, and is in the meta-GGA r²SCAN unless it's under another method's name. The cell has 96 sites, on the lattice of r²SCAN in our DFT code, with one mean-value k-point, a cutoff of 500 eV and the PAW files C_GW_new, H_GW, Hf_sv_GW and O_GW_new. Its charge has a uniform background, and its forces no correction for that. Each run began with a rough one in PBEsol, from neutral atoms, whose mismatch in charge can set off a BRMIX warning there. The form and spin that it starts from were the lowest at this charge in HSE06, in a search of many sites, shapes and spins in our DFT code, on an earlier build, in which this charge is stable for some Fermi levels. That leaves out states whose carrier spreads into the host's bands. Such a search misses a lower form in about 4% of cases. r²SCAN relaxed that start, and moved each light atom (H#2 and C#1) by ±0.02 Å along three axes. The other force constants began as the perfect supercell's in r²SCAN, with guessed springs for new bonds. Those that a local mode needs were then calculated, by further moves along it, until at least 95% of it lay along calculated moves. That analysis is by our own code. To compare methods, the screened hybrid HSE06 and the GGAs PBEsol and RPBE were each set to relax the defect in that cell, and to move it there along the highest of those modes, up to three (only the highest of a degenerate set), allowing for a small change in their shape. All keep that one lattice. Each method's own would change its values. A stretch's anharmonic levels solve Schrödinger's equation on r²SCAN's curve along that mode alone. That leaves out its coupling to bends, rotation and the neighbours' own motion, which matters most for H between two atoms or in a strong hydrogen bond. There is no dispersion term, spin–orbit coupling, temperature or zero-point expansion of the lattice.", "lab_check": "For modes of H, r²SCAN passed a check against 43 measured lines, mostly stretches, in Si, Ge, III–V and II–VI compounds and oxides. Taking the anharmonic fundamental where one is given, it was 3.3% off on average and 12% at worst, and its changes between defects in one host were 15% off, with the right sign in all 61 that were over 3%. Ten of those stretches have only a harmonic value, which was 5% too high on average. With the same anharmonic shifts, HSE06 was about 4% off (mostly too high), PBEsol 6% (mostly too low) and RPBE 3%. For modes of heavier atoms, r²SCAN passed a check against 45 measured lines in semiconductors, with none in an oxide. It found no mode for one. Its harmonic values of the rest were 2.0% off on average and 9% at worst, and its changes between defects in one host were 8% off, with the right sign in 269 of the 270 that were over 3%. HSE06 was about 2% off, and PBEsol and RPBE 3 to 4% too low. Over both H and heavier atoms, 45 isotope shifts were 4.6% off. Most of the measured lines were read in abstracts, reviews and tables, and no mode in a gap of the host's bands was among them.", "known_error": "In 95 defects in oxides, nitrides and other crystals with wide gaps, a cell of about twice this size changed local modes by 0.5% on average and 2.6% at most, but for one that relaxed otherwise. A 2×2×2 k-mesh changed those of about 120 defects by 0.2% on average and 3% at most. Harder PAW files at 950 eV changed 115 defects' modes by 0.5% on average and 7% at most. Moving every atom changed three defects' by at most 0.2%. A mode near a band's edge can count as local in one cell and not in another, and one can be missed if it's weakly localised, above all in a gap, or if it lies mostly on a displaced neighbour. Under 1,000 cm⁻¹ HSE06's values, which come from its forces, are now and then rough. ", "definitions": "A local mode here lies outside the perfect crystal's phonon bands (over 1% above their top, or in a gap and 2.5% clear of them), and has at least 30% of its kinetic energy on the light atoms and their neighbours. The defect's other atoms may have modes of their own, which are given apart, and only where they were calculated and lie over 2% above the bands. The point group is that of the atoms within about 3 Å of the defect, to 0.05 Å. Modes that it makes degenerate are given as one, at their mean, since the cell's shape and its k-points can split them, and can lower the point group too. Wavenumbers are harmonic unless they're called anharmonic, and are for each element's commonest isotope. Whether a mode shows in infrared absorption or Raman scattering isn't calculated. A light atom's force constants and own wavenumbers are with every other atom held, along its three principal axes, and aren't lines of a spectrum. Its quartiles are those of the wavenumbers among which its kinetic energy along that axis is shared once all atoms move. Inside the host's bands these are rough, since they rest mostly on the perfect crystal's force constants, and are no sharp lines. A small v is a vacancy.", "structure_in_r²SCAN": {"shape": "One C lies between the sites, with 1 H at 1.08 Å, 2 O at 1.43 to 1.45 Å and 3 Hf at 2.34 to 2.70 Å. One H lies between the sites, with 1 C at 1.08 Å, 5 O at 2.04 to 2.35 Å and 1 Hf at 2.32 Å. A 3-fold site of O is empty, 1.39 Å from the C and 1.67 Å from the H. Those two atoms are 1.08 Å apart. Of the host's other atoms, these have drawn apart: Hf–O from 2.25 to 2.99 Å.", "point_group": "C1", "atoms_Å": {"C#1": "0.000 0.000 0.000", "H#2": "0.463 -0.495 -0.840", "O#3": "-0.796 1.075 -0.512", "O#4": "1.045 0.653 0.770", "Hf#5": "1.283 -0.624 -3.004", "Hf#6": "-2.320 -0.242 0.215", "Hf#7": "0.316 -0.632 2.406", "Hf#8": "0.929 -2.933 -0.419", "Hf#9": "0.902 2.509 -0.411"}, "largest_force_left_eV/Å": 0.005}, "electrons_in_r²SCAN": {"net_spin_μB": 0, "least_gap_within_one_spin_at_the_k_point_eV": 4.36, "energies_of_other_net_spins_above_it_unrelaxed_eV": {"2 μB": 4.29}}, "top_of_the_host's_phonon_bands_in_r²SCAN": "820 cm⁻¹, from the force constants of a perfect cell of 144 sites. Those lack the long-range field of the longest longitudinal optical waves, which may lie higher, or in a gap. Without that field a gap among the optical bands can also close, and a mode in it then isn't listed.", "local_modes": [{"r²SCAN_wavenumber_cm⁻¹": 3175, "degeneracy": 1, "lies": "287% above the host's phonon bands", "motion": "It mainly stretches C#1–H#2.", "shares_of_its_kinetic_energy": {"H#2": 0.93, "C#1": 0.07}, "moves_for_a_longest_of_1": {"C#1": "-0.03 0.04 0.06", "H#2": "0.44 -0.44 -0.78"}, "changes_of_bonds_with_those_moves": {"C#1–H#2": 1.08, "H#2–Hf#5": -0.91, "H#2–Hf#8": -0.37}, "isotopes_in_r²SCAN": [{"change": "D in place of H at H#2", "wavenumber_cm⁻¹": 2325, "shift_cm⁻¹": -850.3, "ratio_of_H's_to_D's": 1.366}, {"change": "¹³C in place of ¹²C at C#1", "wavenumber_cm⁻¹": 3167, "shift_cm⁻¹": -8.3}], "anharmonic_in_r²SCAN": {"fundamental_cm⁻¹": 3066, "change_from_the_harmonic_%": -3.4, "first_overtone_cm⁻¹": 6025, "fundamental_with_D_cm⁻¹": 2266, "ratio_of_H's_to_D's": 1.353, "change_in_C#1–H#2_in_Å_and_energy_in_eV": ["-0.272 2.273", "-0.136 0.418", "0.000 0.000", "0.136 0.249", "0.272 0.795", "0.408 1.459"]}, "by_method_cm⁻¹": {"r²SCAN": 3175, "HSE06": 3221, "PBEsol": 3032, "RPBE": 3103}, "methods'_range_as_%_of_their_mean": 6.0}, {"r²SCAN_wavenumber_cm⁻¹": 1292, "degeneracy": 1, "lies": "58% above the host's phonon bands", "motion": "H#2 moves across its bond to C#1: a bend, or wag.", "shares_of_its_kinetic_energy": {"H#2": 0.92, "O#3": 0.04, "C#1": 0.04}, "moves_for_a_longest_of_1": {"C#1": "0.01 -0.02 0.05", "H#2": "-0.60 0.53 -0.60", "O#3": "0.03 -0.03 -0.02"}, "changes_of_bonds_with_those_moves": {"H#2–Hf#5": -0.32, "H#2–Hf#8": 0.73}, "isotopes_in_r²SCAN": [{"change": "D in place of H at H#2", "no_value": "It then mixes with other modes, or no longer counts as local."}, {"change": "¹³C in place of ¹²C at C#1", "wavenumber_cm⁻¹": 1291, "shift_cm⁻¹": -1.7}, {"change": "¹⁸O in place of ¹⁶O at O#3", "wavenumber_cm⁻¹": 1290, "shift_cm⁻¹": -2.7}], "by_method_cm⁻¹": {"r²SCAN": 1292, "HSE06": 1314, "PBEsol": 1229, "RPBE": 1253}, "methods'_range_as_%_of_their_mean": 6.7}, {"r²SCAN_wavenumber_cm⁻¹": 1174, "degeneracy": 1, "lies": "43% above the host's phonon bands", "motion": "H#2 moves across its bond to C#1: a bend, or wag.", "shares_of_its_kinetic_energy": {"H#2": 0.82, "C#1": 0.11, "O#4": 0.06}, "moves_for_a_longest_of_1": {"C#1": "-0.08 0.01 0.07", "H#2": "0.66 0.75 0.06", "O#4": "0.00 -0.03 -0.06"}, "changes_of_bonds_with_those_moves": {"H#2–Hf#5": -0.14, "H#2–Hf#8": 0.6}, "isotopes_in_r²SCAN": [{"change": "D in place of H at H#2", "no_value": "It then mixes with other modes, or no longer counts as local."}, {"change": "¹³C in place of ¹²C at C#1", "wavenumber_cm⁻¹": 1169, "shift_cm⁻¹": -4.7}, {"change": "¹⁸O in place of ¹⁶O at O#4", "wavenumber_cm⁻¹": 1170, "shift_cm⁻¹": -3.6}], "by_method_cm⁻¹": {"r²SCAN": 1174, "HSE06": 1180, "PBEsol": 1103, "RPBE": 1142}, "methods'_range_as_%_of_their_mean": 6.7}, {"r²SCAN_wavenumber_cm⁻¹": 960, "degeneracy": 1, "lies": "17% above the host's phonon bands", "shares_of_its_kinetic_energy": {"C#1": 0.59, "O#3": 0.28, "O#4": 0.09}, "moves_for_a_longest_of_1": {"C#1": "0.00 -1.00 0.07", "H#2": "0.48 0.18 -0.29", "O#3": "-0.22 0.51 -0.21", "O#4": "0.20 0.26 0.09"}, "changes_of_bonds_with_those_moves": {"H#2–Hf#5": -0.44, "H#2–Hf#8": 0.13, "C#1–O#3": 1.35, "C#1–O#4": 0.72, "C#1–Hf#6": -0.11, "C#1–Hf#7": -0.32, "C#1–Hf#9": 0.95}, "isotopes_in_r²SCAN": [{"change": "¹³C in place of ¹²C at C#1", "wavenumber_cm⁻¹": 938, "shift_cm⁻¹": -21.9}, {"change": "¹⁸O in place of ¹⁶O at O#3", "wavenumber_cm⁻¹": 946, "shift_cm⁻¹": -13.7}]}, {"r²SCAN_wavenumber_cm⁻¹": 888, "degeneracy": 1, "lies": "8% above the host's phonon bands", "motion": "C#1 moves to and fro between O#3 and O#4, lengthening one distance as it shortens the other: an asymmetric stretch.", "shares_of_its_kinetic_energy": {"C#1": 0.63, "O#4": 0.21, "O#3": 0.11}, "moves_for_a_longest_of_1": {"C#1": "-0.89 -0.09 -0.45", "H#2": "-0.26 -0.09 -0.10", "O#3": "0.22 -0.22 0.17", "O#4": "0.37 0.28 0.21"}, "changes_of_bonds_with_those_moves": {"C#1–O#3": -0.94, "C#1–O#4": 1.41, "C#1–Hf#6": -0.86, "C#1–Hf#7": 0.53, "C#1–Hf#9": 0.31}, "isotopes_in_r²SCAN": [{"change": "¹³C in place of ¹²C at C#1", "wavenumber_cm⁻¹": 867, "shift_cm⁻¹": -21.6}]}], "light_atoms_in_r²SCAN": [{"atom": "H#2", "neighbours_Å": {"C#1": 1.08, "Hf#5": 2.317, "Hf#8": 2.518}, "principal_axes": [{"axis": "-0.44 0.44 0.78", "force_constant_eV/Å²": 34.9, "own_wavenumber_cm⁻¹": 3071, "quartiles_cm⁻¹": [3180, 3180, 3180]}, {"axis": "0.63 -0.47 0.62", "force_constant_eV/Å²": 5.74, "own_wavenumber_cm⁻¹": 1244, "quartiles_cm⁻¹": [1290, 1290, 1290]}, {"axis": "0.65 0.76 -0.07", "force_constant_eV/Å²": 4.44, "own_wavenumber_cm⁻¹": 1095, "quartiles_cm⁻¹": [1170, 1170, 1170]}], "harmonic_zero_point_energy_saved_by_D_meV": 95}, {"atom": "C#1", "neighbours_Å": {"H#2": 1.08, "O#3": 1.432, "O#4": 1.453, "Hf#6": 2.343, "Hf#7": 2.508, "Hf#9": 2.697}, "principal_axes": [{"axis": "-0.47 0.52 0.71", "force_constant_eV/Å²": 51.4, "own_wavenumber_cm⁻¹": 1080, "quartiles_cm⁻¹": [620, 670, 960]}, {"axis": "0.65 0.75 -0.12", "force_constant_eV/Å²": 28.3, "own_wavenumber_cm⁻¹": 801, "quartiles_cm⁻¹": [580, 890, 960]}, {"axis": "0.60 -0.40 0.69", "force_constant_eV/Å²": 24.6, "own_wavenumber_cm⁻¹": 747, "quartiles_cm⁻¹": [280, 890, 890]}]}], "bonds_by_method_Å": {"C#1–H#2": {"r²SCAN": 1.08, "HSE06": 1.078, "PBEsol": 1.097, "RPBE": 1.087}}, "host_crystal": {"primitive_cell_Å": ["5.1136 0.0000 -0.0068", "0.0000 5.1816 0.0000", "-0.8647 0.0000 5.2237"], "supercell_matrices": {"96 sites": [[0, 0, -2], [2, 0, 1], [-1, -2, 0]]}}, "run_times": ["r²SCAN relaxation, force constants and local modes, in VASP, in the small cell (97 atoms): 2,813 s on 32 vCPUs (AMD EPYC).", "HSE06 relaxation and displacements, in VASP, in the small cell (97 atoms): 4,999 s on 32 vCPUs (Intel Xeon).", "PBEsol relaxation and displacements, in VASP, in the small cell (97 atoms): 1,018 s on 16 vCPUs (Intel Xeon).", "RPBE relaxation and displacements, in VASP, in the small cell (97 atoms): 1,456 s on 16 vCPUs (Intel Xeon).", "r²SCAN single point at another spin, in VASP, in the small cell (97 atoms): 456 s on 32 vCPUs (AMD EPYC)."]}